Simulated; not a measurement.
{"series": "added Cl, on a rearranged form of bare β-Si₃N₄(0001)", "what_changes": "the coverage", "about": "These values are gathered from the members' own records, and the series may have further members that aren't given here. A pair of members is compared in the methods that have both. The methods disagree on it if two put it in opposite orders, each by more than any stated margin, and it's otherwise too close to tell if one is within that margin. Signs are counted likewise. A percentage is null where the mean size is within the margin. Agreement between methods doesn't show that they're right.", "quantities": [{"quantity": "the mean energy of 1/2 Cl₂(g) → Cl(surface), in eV", "methods_and_checks": ["r²SCAN+rVV10, on the lowest structures that a search on learned potentials and DFT's relaxations found. A mean or a change counts from the starting surface. RPBE, rev-vdW-DF2 and HSE06 are single points on the r²SCAN+rVV10 structures and lattice, and of those only rev-vdW-DF2 has dispersion. The cell keeps the untreated lattice, so a modified layer can be strained. Energies have no zero-point, thermal or spin–orbit terms, and none is a barrier. These values haven't been checked against measurements. The starting surface is a rearranged form, which a search with nothing added found below the surface as it was first made."], "members": [{"member": "2.7 per nm², or 4/3 for each (1×1) cell of the unreconstructed face", "note": "Back bonds broken in the cell: 11. Added atoms that lie beneath a neighbour: 0. Atoms other than H, N, O, S and halogens that lie over 1.2 Å from the starting places that they best match: 3 Si (up to 2.7 Å). New bonds among the surface's own atoms: 5 Si–N and 1 N–N. These changes count from the rearranged start. Of the back bonds of the surface as it was first made it breaks fewer (2), so some may only undo that rearrangement.", "r²SCAN+rVV10": -2.35, "RPBE": -1.7, "rev-vdW-DF2": -2.1, "HSE06": -2.05}, {"member": "4.0 per nm², or 2 for each (1×1) cell of the unreconstructed face", "note": "Back bonds broken in the cell: 13. Added atoms that lie beneath a neighbour: 0. Atoms other than H, N, O, S and halogens that lie over 1.2 Å from the starting places that they best match: 5 Si (up to 2.7 Å). New bonds among the surface's own atoms: 8 Si–N and 1 N–N. These changes count from the rearranged start. Of the back bonds of the surface as it was first made it breaks fewer (4), so some may only undo that rearrangement. At least one group is held only by a long bond or hydrogen bond, which the counts of bonds, here and in the removals, can leave out. Formed, and still on the surface: 1 N₂.", "r²SCAN+rVV10": -2.52, "RPBE": -1.92, "rev-vdW-DF2": -2.3, "HSE06": -2.25}, {"member": "5.3 per nm², or 8/3 for each (1×1) cell of the unreconstructed face", "note": "Back bonds broken in the cell: 13. Added atoms that lie beneath a neighbour: 0. Atoms other than H, N, O, S and halogens that lie over 1.2 Å from the starting places that they best match: 5 Si (up to 2.8 Å). New bonds among the surface's own atoms: 8 Si–N and 1 N–N. These changes count from the rearranged start. Of the back bonds of the surface as it was first made it breaks fewer (4), so some may only undo that rearrangement. At least one group is held only by a long bond or hydrogen bond, which the counts of bonds, here and in the removals, can leave out. Formed, and still on the surface: 1 N₂.", "r²SCAN+rVV10": -2.43, "RPBE": -1.81, "rev-vdW-DF2": -2.18, "HSE06": -2.14}, {"member": "9.3 per nm², or 14/3 for each (1×1) cell of the unreconstructed face", "note": "Back bonds broken in the cell: 11. Added atoms that lie beneath a neighbour: 0. Atoms other than H, N, O, S and halogens that lie over 1.2 Å from the starting places that they best match: 5 Si (up to 2.9 Å; 2 lifted by over 1.5 Å, and at most 1.8). New bonds among the surface's own atoms: 2 Si–N and 3 N–N. Formed, and still on the surface: 1 N₃.", "r²SCAN+rVV10": -1.77, "RPBE": -1.23, "rev-vdW-DF2": -1.59, "HSE06": -1.53}, {"member": "12.0 per nm², or 6 for each (1×1) cell of the unreconstructed face", "note": "Back bonds broken in the cell: 24. Added atoms that lie beneath a neighbour: 0. Atoms other than H, N, O, S and halogens that lie over 1.2 Å from the starting places that they best match: 9 Si (up to 4.7 Å; 6 lifted by over 1.5 Å, and at most 3.3). With so many moved, another matching of the atoms could give far fewer broken and new bonds. New bonds among the surface's own atoms: 9 Si–N and 6 N–N. These changes count from the rearranged start. Of the back bonds of the surface as it was first made it breaks fewer (23), so some may only undo that rearrangement. Formed, and still on the surface: 3 N₃.", "r²SCAN+rVV10": -1.57, "RPBE": -1.2, "rev-vdW-DF2": -1.43, "HSE06": -1.39}], "agreement": {"margin": 0.03, "all methods": {"on_each_member's_sign": {"agree": 5, "disagree": 0}, "on_each_pair's_order": {"agree": 9, "disagree": 0, "too_close_to_tell": 1}}, "RPBE against r²SCAN+rVV10": {"on_each_member's_sign": {"agree": 5, "disagree": 0}, "on_each_pair's_order": {"agree": 9, "disagree": 0, "too_close_to_tell": 1}, "mean_difference": 0.556, "mean_absolute_difference_as_percent_of_the_mean_size": 26.1, "mean_absolute_difference_in_changes_between_members_as_percent_of_their_mean_size": 25.0}, "rev-vdW-DF2 against r²SCAN+rVV10": {"on_each_member's_sign": {"agree": 5, "disagree": 0}, "on_each_pair's_order": {"agree": 10, "disagree": 0}, "mean_difference": 0.208, "mean_absolute_difference_as_percent_of_the_mean_size": 9.8, "mean_absolute_difference_in_changes_between_members_as_percent_of_their_mean_size": 11.3}, "HSE06 against r²SCAN+rVV10": {"on_each_member's_sign": {"agree": 5, "disagree": 0}, "on_each_pair's_order": {"agree": 10, "disagree": 0}, "mean_difference": 0.256, "mean_absolute_difference_as_percent_of_the_mean_size": 12.0, "mean_absolute_difference_in_changes_between_members_as_percent_of_their_mean_size": 11.3}}}, {"quantity": "the rise of the vacuum level over the slab's inside, in eV", "methods_and_checks": ["r²SCAN+rVV10, on the lowest structures that a search on learned potentials and DFT's relaxations found. A mean or a change counts from the starting surface. RPBE, rev-vdW-DF2 and HSE06 are single points on the r²SCAN+rVV10 structures and lattice, and of those only rev-vdW-DF2 has dispersion. The cell keeps the untreated lattice, so a modified layer can be strained. Energies have no zero-point, thermal or spin–orbit terms, and none is a barrier. These values haven't been checked against measurements. The starting surface is a rearranged form, which a search with nothing added found below the surface as it was first made. A rebuilt layer's shift of levels depends on the structure that its search ended in, which all the methods share. In 76 such layers a second search moved it by a mean 22% (0.24 eV) in r²SCAN+rVV10, and by up to 2 eV, with a change of sign. It moved 78 plain overlayers' shifts by a mean 4%, and seven of those by 0.05 to 0.5 eV."], "members": [{"member": "2.7 per nm², or 4/3 for each (1×1) cell of the unreconstructed face", "r²SCAN+rVV10": 0.25, "RPBE": 0.24, "rev-vdW-DF2": 0.21, "HSE06": 0.26}, {"member": "4.0 per nm², or 2 for each (1×1) cell of the unreconstructed face", "r²SCAN+rVV10": 0.16, "RPBE": 0.18, "rev-vdW-DF2": 0.14, "HSE06": 0.15}, {"member": "5.3 per nm², or 8/3 for each (1×1) cell of the unreconstructed face", "r²SCAN+rVV10": 0.44, "RPBE": 0.47, "rev-vdW-DF2": 0.41, "HSE06": 0.44}, {"member": "9.3 per nm², or 14/3 for each (1×1) cell of the unreconstructed face", "r²SCAN+rVV10": 0.48, "RPBE": 0.47, "rev-vdW-DF2": 0.4, "HSE06": 0.5}, {"member": "12.0 per nm², or 6 for each (1×1) cell of the unreconstructed face", "r²SCAN+rVV10": 0.52, "RPBE": 0.53, "rev-vdW-DF2": 0.45, "HSE06": 0.56}], "agreement": {"margin": 0.03, "all methods": {"on_each_member's_sign": {"agree": 5, "disagree": 0}, "on_each_pair's_order": {"agree": 9, "disagree": 0, "too_close_to_tell": 1}}, "RPBE against r²SCAN+rVV10": {"on_each_member's_sign": {"agree": 5, "disagree": 0}, "on_each_pair's_order": {"agree": 9, "disagree": 0, "too_close_to_tell": 1}, "mean_difference": 0.008, "mean_absolute_difference_as_percent_of_the_mean_size": 4.3, "mean_absolute_difference_in_changes_between_members_as_percent_of_their_mean_size": 11.6}, "rev-vdW-DF2 against r²SCAN+rVV10": {"on_each_member's_sign": {"agree": 5, "disagree": 0}, "on_each_pair's_order": {"agree": 9, "disagree": 0, "too_close_to_tell": 1}, "mean_difference": -0.048, "mean_absolute_difference_as_percent_of_the_mean_size": 13.0, "mean_absolute_difference_in_changes_between_members_as_percent_of_their_mean_size": 16.8}, "HSE06 against r²SCAN+rVV10": {"on_each_member's_sign": {"agree": 5, "disagree": 0}, "on_each_pair's_order": {"agree": 10, "disagree": 0}, "mean_difference": 0.012, "mean_absolute_difference_as_percent_of_the_mean_size": 4.3, "mean_absolute_difference_in_changes_between_members_as_percent_of_their_mean_size": 12.6}}}, {"quantity": "the energy to take off SiCl₄(g), in eV", "methods_and_checks": ["r²SCAN+rVV10. Each value is one local removal from the lowest structure that a search found, with ligands from within 5 Å. What stays behind was only relaxed, so a value is an upper bound, and can jump by several eV between members with the atom that was within reach and how well its hole heals. All the methods share those structures, so their agreement doesn't make such a jump a trend in etching. None has been checked against a measurement. RPBE, rev-vdW-DF2 and HSE06 are single points on the r²SCAN+rVV10 structures and lattice, and of those only rev-vdW-DF2 has dispersion. The cell keeps the untreated lattice, so a modified layer can be strained. Energies have no zero-point, thermal or spin–orbit terms, and none is a barrier."], "members": [{"member": "4.0 per nm², or 2 for each (1×1) cell of the unreconstructed face", "note": "Bonds cut: 4 Si–N and 4 Si–Cl. It had none of its 4 ligands, and took 4 from other atoms.", "r²SCAN+rVV10": 8.39, "RPBE": 5.89, "rev-vdW-DF2": 7.83, "HSE06": 7.62}, {"member": "5.3 per nm², or 8/3 for each (1×1) cell of the unreconstructed face", "note": "Bonds cut: 4 Si–N and 4 Si–Cl. It had none of its 4 ligands, and took 4 from other atoms. With the rest in its lowest known form it would be 8.52 eV in r²SCAN+rVV10.", "r²SCAN+rVV10": 8.85, "RPBE": 5.49, "rev-vdW-DF2": 7.91, "HSE06": 7.82}, {"member": "9.3 per nm², or 14/3 for each (1×1) cell of the unreconstructed face", "note": "Bonds cut: 1 Si–N and 1 Cl–N. It had 3 of its 4 ligands, and took 1 from other atoms.", "r²SCAN+rVV10": 1.67, "RPBE": -0.74, "rev-vdW-DF2": 1.7, "HSE06": 0.75}, {"member": "12.0 per nm², or 6 for each (1×1) cell of the unreconstructed face", "note": "Bonds cut: 1 Si–N and 1 Si–Cl. It had 3 of its 4 ligands, and took 1 from other atoms.", "r²SCAN+rVV10": 3.6, "RPBE": 1.86, "rev-vdW-DF2": 3.32, "HSE06": 2.82}], "agreement": {"margin": 0.03, "all methods": {"on_each_member's_sign": {"agree": 3, "disagree": 1}, "on_each_pair's_order": {"agree": 5, "disagree": 1}}, "RPBE against r²SCAN+rVV10": {"on_each_member's_sign": {"agree": 3, "disagree": 1}, "on_each_pair's_order": {"agree": 5, "disagree": 1}, "mean_difference": -2.5, "mean_absolute_difference_as_percent_of_the_mean_size": 44.5, "mean_absolute_difference_in_changes_between_members_as_percent_of_their_mean_size": 18.8}, "rev-vdW-DF2 against r²SCAN+rVV10": {"on_each_member's_sign": {"agree": 4, "disagree": 0}, "on_each_pair's_order": {"agree": 6, "disagree": 0}, "mean_difference": -0.438, "mean_absolute_difference_as_percent_of_the_mean_size": 8.0, "mean_absolute_difference_in_changes_between_members_as_percent_of_their_mean_size": 12.1}, "HSE06 against r²SCAN+rVV10": {"on_each_member's_sign": {"agree": 4, "disagree": 0}, "on_each_pair's_order": {"agree": 6, "disagree": 0}, "mean_difference": -0.875, "mean_absolute_difference_as_percent_of_the_mean_size": 15.5, "mean_absolute_difference_in_changes_between_members_as_percent_of_their_mean_size": 3.5}}}]}